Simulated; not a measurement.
{"formula": "Ho3NbO7", "space_group": "P-1", "property": "refractive index and optical absorption", "method": {"name": "r²SCAN by independent particles, moved to HSE06's gap, without excitons, local fields, phonons or spin–orbit coupling", "program": "our DFT code", "known_error": "We have no test with 4f electrons held in the core, and in our tests on 54 other crystals with direct gaps over 1.2 eV, it missed the refractive index measured below the gap by 3% on average."}, "notes": ["The 4f electrons of Ho are held in the core, so every transition from or to them is missing, and the real crystal can absorb light below these onsets.", "The onsets share the error of HSE06's gap. In our tests on 35 oxides of early transition metals to which it gave over 4 eV, HSE06's gap was always wider than the measured one, mostly an edge of absorption, by 1.0 eV on average.", "The remaining notes are on the crystal's structure and ground state.", "Ho is calculated as trivalent, with its 4f electrons held in the core, so their moment and levels are left out. Its PAW file is pslibrary's, regenerated with an added f projector that was set by agreement with VASP.", "The gap in r²SCAN is usually too narrow, but the 4f levels that are left out, above all Pr's and Tb's, can really lie inside a wide gap, and make the real one narrower still."], "structure": {"cell": {"a": 6.288, "b": 6.41, "c": 7.5, "alpha": 73.24, "beta": 89.69, "gamma": 82.36}, "sites": [["Ho", "2i", 0.2641, 0.4616, 0.3843], ["Ho", "2i", 0.265, 0.4564, 0.8923], ["Ho", "2i", 0.4539, 0.993, 0.7499], ["Nb", "1a", 0, 0, 0], ["Nb", "1b", 0, 0, 0.5], ["O", "2i", 0.0743, 0.6659, 0.1075], ["O", "2i", 0.0786, 0.6771, 0.55], ["O", "2i", 0.0917, 0.9527, 0.7629], ["O", "2i", 0.2918, 0.0698, 0.0174], ["O", "2i", 0.2929, 0.0728, 0.4488], ["O", "2i", 0.4436, 0.3481, 0.6654], ["O", "2i", 0.4598, 0.3611, 0.1587]], "relaxed_in": "r²SCAN", "starting_structure": "a guess, made by putting other elements into another crystal's structure, and relaxing or resizing it with learned potentials"}, "values": {"refractive_index_at_long_wavelengths": 2.05, "electronic_permittivity": 4.2, "refractive_index_at_589_nm": 2.1, "refractive_index_at_589_nm_by_polarisation": {"at 27° from c": 2.07, "at 39° from a": 2.08, "at 26° from b": 2.14}, "birefringence_at_long_wavelengths": 0.065, "birefringence_at_589_nm": 0.072, "abbe_number": 32, "onset_of_direct_absorption_at_1_per_μm_eV": 4.71, "onset_above_band_gap_eV": 0.28, "onset_of_direct_absorption_at_10_per_μm_eV": 5.06, "direct_absorption_at_589_nm_per_μm": 0, "efficiency_of_an_ideal_solar_cell_0.5_μm_thick_by_direct_absorption_percent": 0.0}, "ground_state": {"method": "r²SCAN", "program": "our DFT code", "energy_above_hull_meV_per_atom": 14, "magnetic_order_without_4f_moments": "none"}, "notes_on_the_results": {"notes": ["Every transition is moved up by 1.06 eV, which makes the least direct gap 4.46 eV, as in HSE06. The band gap in HSE06 is 4.43 eV, and without phonons nothing is absorbed between the two.", "The transition across r²SCAN's least direct gap, at Γ, is forbidden or nearly so: its Kane energy 2|p|²/m is under 0.01 eV. The first transition at that point whose mean Kane energy is 1 eV or more lies 0.98 eV higher.", "Some polarisation reaches 1 per μm at 4.58 eV, and at 4.82 eV all of them do, a spread of 0.24 eV. The first polarisation lies at 37° from b and the last at 11° from a, 89° apart.", "Up to 11 eV, the mean ε₂, smoothed by 0.1 eV, has a peak of 4.1 at 5.9 eV."]}, "run_times": {"this_property": ["Our DFT code, HSE06 single point with band energies (22 atoms, 18 k-points, bands at 7 k-points): 3.4 min on 16 vCPUs (Intel Xeon).", "Our DFT code, r²SCAN single point with independent-particle optics (22 atoms, 72 k-points, 36-point k-mesh for the optics, 192 bands, k·p interpolation between the k-points): 23 s on 16 vCPUs (AMD EPYC).", "Our DFT code, r²SCAN single point with independent-particle optics (22 atoms, 72 k-points, 1 k-point for the optics, 74 empty bands): 16 s on 16 vCPUs (Intel Xeon).", "Together these used 65 vCPU-minutes."]}}